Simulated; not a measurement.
{"material": "amorphous Mg₅₁Si₄₉ oxide", "family": "silicate, aluminate and oxynitride glasses", "design": {"Al": 0, "Mg": 51, "Sr": 0, "La": 0, "Y": 0, "Sc": 0, "Ta": 0, "Ti": 0, "nitrogen": 0}, "nominal_atomic_percent": {"Mg": 20.48, "Si": 19.68, "O": 59.84}, "method": "One small cell of this glass, which a learned potential quenched from the melt. r²SCAN in the DFT code relaxed the atoms without spin, in a cell whose volume the potential had set, and HSE06 was run on the result. A gap lies between a cell's highest filled and lowest empty levels at Γ, so tail and defect states count. The formation energy is from the elements' crystals and O₂ and N₂ molecules, with no correction. The quench is many orders of magnitude faster than any real melt's, and the glass has no hydrogen or pores, so a deposited film may be denser or lighter. This composition may crystallise or unmix when it is really melted.", "check_against_measurements": "None of these values has been checked against measurements.", "atoms_in_the_cell": {"Mg": 17, "O": 49, "Si": 16}, "shows_crystalline_order": false, "formation_energy_ev_per_atom": -2.908, "r2scan_gap_ev": 3.552, "hse06_gap_ev": 4.574, "relaxation": {"converged": true, "steps": 5, "energy_change_ev": -0.105, "largest_force_left_ev_per_angstrom": 0.018}, "structure_from_the_learned_potential": {"cubic_cell_side_angstrom": 10.14, "positions_angstrom": {"Mg": [[9.187, 9.189, 2.384], [6.053, 5.801, 5.851], [3.117, 4.314, 0.551], [2.16, 1.267, 5.103], [0.014, 5.934, 7.767], [2.05, 0.315, 0.171], [0.671, 8.673, 5.283], [8.282, 4.149, 10.105], [7.145, 0.917, 6.765], [6.176, 2.295, 1.236], [2.596, 3.432, 7.418], [7.109, 4.75, 3.307], [8.449, 3.785, 6.655], [3.75, 4.194, 3.908], [0.362, 2.046, 2.519], [7.675, 9.252, 9.672], [3.838, 5.993, 8.307]], "O": [[1.687, 7.312, 3.504], [6.92, 0.389, 0.839], [4.661, 0.598, 2.052], [8.402, 0.01, 8.062], [0.15, 4.401, 6.46], [9.075, 5.936, 9.445], [3.349, 8.354, 1.935], [5.671, 1.967, 7.76], [2.522, 4.302, 5.561], [3.89, 6.26, 0.119], [9.611, 7.297, 6.364], [5.005, 9.768, 7.345], [3.18, 1.622, 6.827], [7.082, 2.68, 3.04], [0.936, 9.332, 1.68], [0.548, 8.826, 8.496], [7.97, 5.632, 4.983], [4.682, 8.81, 4.982], [1.894, 6.493, 8.141], [5.336, 8.542, 0.418], [0.805, 2.626, 4.422], [5.401, 5.087, 4.197], [7.066, 7.95, 5.359], [6.629, 4.424, 7.269], [6.307, 8.809, 2.847], [4.237, 4.108, 8.402], [9.136, 3.225, 8.498], [6.487, 3.445, 9.794], [0.427, 0.213, 6.383], [7.957, 5.435, 1.581], [3.549, 2.174, 3.887], [9.797, 2.869, 0.8], [1.657, 3.558, 9.205], [4.821, 7.039, 6.998], [0.535, 1.122, 9.031], [8.499, 8.074, 0.848], [8.048, 2.252, 5.544], [2.464, 4.956, 2.364], [4.365, 3.108, 1.548], [0.318, 6.335, 1.521], [9.242, 8.065, 3.982], [1.967, 9.707, 4.086], [2.155, 1.611, 1.679], [3.7, 0.972, 9.361], [0.403, 5.144, 3.946], [6.763, 0.379, 4.744], [8.973, 0.873, 3.23], [2.863, 8.539, 9.529], [2.688, 8.601, 6.843]], "Si": [[4.315, 8.502, 6.54], [1.237, 5.908, 2.785], [10.031, 0.078, 7.874], [5.783, 3.546, 8.34], [3.622, 1.871, 2.318], [8.554, 7.149, 5.132], [1.991, 8.769, 2.774], [4.251, 1.036, 7.887], [0.249, 2.748, 9.42], [0.961, 4.101, 5.086], [3.86, 7.806, 0.505], [8.963, 6.507, 0.84], [7.788, 1.616, 4.065], [5.759, 9.659, 1.555], [6.207, 9.001, 4.447], [1.947, 8.085, 8.239]]}}, "structure_relaxed_by_dft": {"cubic_cell_side_angstrom": 10.14, "positions_angstrom": {"Mg": [[9.18, 9.183, 2.378], [6.07, 5.786, 5.834], [3.078, 4.326, 0.589], [2.177, 1.294, 5.081], [0.026, 5.961, 7.752], [2.064, 0.319, 0.171], [0.619, 8.716, 5.253], [8.292, 4.14, 10.1], [7.139, 0.914, 6.75], [6.158, 2.301, 1.249], [2.595, 3.423, 7.417], [7.085, 4.778, 3.297], [8.462, 3.769, 6.65], [3.749, 4.227, 3.927], [0.353, 2.064, 2.533], [7.736, 9.284, 9.692], [3.856, 5.982, 8.316]], "O": [[1.654, 7.323, 3.519], [6.901, 0.377, 0.825], [4.677, 0.616, 2.054], [8.413, 10.136, 8.049], [0.147, 4.407, 6.477], [9.093, 5.918, 9.438], [3.34, 8.356, 1.959], [5.683, 1.967, 7.749], [2.519, 4.302, 5.57], [3.881, 6.244, 0.133], [9.605, 7.314, 6.346], [5.039, 9.765, 7.349], [3.183, 1.614, 6.82], [7.078, 2.686, 3.042], [0.928, 9.315, 1.673], [0.551, 8.804, 8.468], [7.979, 5.629, 4.992], [4.684, 8.799, 4.986], [1.917, 6.496, 8.13], [5.31, 8.532, 0.432], [0.801, 2.648, 4.425], [5.399, 5.107, 4.192], [7.051, 7.93, 5.349], [6.658, 4.43, 7.285], [6.31, 8.809, 2.844], [4.255, 4.104, 8.372], [9.124, 3.182, 8.495], [6.494, 3.428, 9.792], [0.416, 0.244, 6.368], [7.967, 5.424, 1.569], [3.548, 2.206, 3.878], [9.809, 2.865, 0.796], [1.651, 3.543, 9.206], [4.841, 7.044, 7.018], [0.556, 1.108, 9.026], [8.517, 8.063, 0.836], [8.047, 2.243, 5.539], [2.457, 4.967, 2.394], [4.342, 3.099, 1.523], [0.315, 6.33, 1.526], [9.218, 8.07, 3.967], [1.952, 9.726, 4.079], [2.15, 1.589, 1.688], [3.696, 0.946, 9.342], [0.39, 5.161, 3.971], [6.757, 0.369, 4.747], [8.955, 0.864, 3.226], [2.852, 8.531, 9.561], [2.718, 8.634, 6.874]], "Si": [[4.335, 8.502, 6.548], [1.217, 5.909, 2.801], [10.047, 0.076, 7.86], [5.799, 3.546, 8.338], [3.609, 1.881, 2.319], [8.557, 7.143, 5.116], [1.968, 8.763, 2.785], [4.26, 1.033, 7.877], [0.244, 2.738, 9.415], [0.96, 4.116, 5.102], [3.844, 7.786, 0.535], [8.971, 6.487, 0.827], [7.778, 1.617, 4.059], [5.745, 9.654, 1.557], [6.207, 8.995, 4.444], [1.972, 8.086, 8.248]]}}, "run_times": ["a learned potential's quench at 7 K/ps in LAMMPS, 4 melts to a run, 4 runs (401 atoms): 2,992 to 4,468 s each on 4 vCPUs (AMD EPYC, Intel Xeon).", "a learned potential's quench of 6 small cells in LAMMPS (80 atoms): 275 s on 4 vCPUs (AMD EPYC).", "r²SCAN relaxation, 6 runs (80 to 82 atoms): 17 to 78 s each on 16 vCPUs (Intel Xeon).", "r²SCAN single point, 6 runs (80 to 82 atoms): 5 to 18 s each on 16 vCPUs (AMD EPYC, Intel Xeon).", "HSE06 single point, 6 runs (80 to 82 atoms): 11 to 37 s each on 16 vCPUs (AMD EPYC, Intel Xeon)."]}